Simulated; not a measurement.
{"series": "Wet etching by HO₂⁻, keeping its O–O bond, with 3 further water molecules: M(OH)₂(H₂O)–OM(OH)₂(H₂O)", "what_changes": "the element M", "about": "These values are gathered from the members' own records, and the series may have further members that aren't given here. A pair of members is compared in the methods that have both. The methods disagree on it if two put it in opposite orders, each by more than any stated margin, and it's otherwise too close to tell if one is within that margin. Signs are counted likewise. A percentage is null where the mean size is within the margin. Agreement between methods doesn't show that they're right.", "quantities": [{"quantity": "the free-energy barrier at 25 °C, in kJ/mol, as the largest rise from the separate reactants, their complex or an intermediate", "methods_and_checks": ["Each cluster is a free molecule, whose name gives the bond that breaks after a dash, or as atoms 1 and 2 of its SMILES, and one step's rate isn't a film's etch rate. The functionals' values are def2-TZVPD single points by PySCF 2.15.1, in SMD water unless another continuum is named, on B3LYP-D4's structures, which a learned potential proposed, and with B3LYP-D4's vibrations. Any CCSD(T) is Psi4 1.11's DLPNO, with MP2's correction to the basis limit and ωB97M-V's solvation. The separate reactants are the cluster alone, and the etchant with its waters, each at 1 mol/L but for water, which is pure. Every method's barrier is along the path whose top is the lowest found by ωB97M-V, though it may start from a minimum beside that path, and every method's highest free energy is on that same path, which needn't be the lowest by the other methods. These calculations missed their check against measurements. ωB97M-V's barriers are 13 kJ/mol (17%) off on average for molecules in water, and order 49 of 53 clearly different pairs rightly, but its differences are about as far off as the measured ones are large. Against films' etch rates it's 27 kJ/mol (30%) off for Si, Ge and their compounds, and 44 (54%) too low for metals' oxides. It orders only 24 of 35 clear pairs of films rightly, and wrongly makes nitride faster than silica in dilute HF, and Ge slower than Si in H₂O₂.", "A metal starts with at most four neighbours here, fewer than it has in many solids, and so may react far more easily than its film. Its levels include its uptake of water, which is taken to be fast, so they aren't like for like with a nonmetal's. It can take up only the case's own few waters, which it shares with any second metal, so it may still have too few."], "members": [{"member": "Al(OH)₂(H₂O)–OAl(OH)₂(H₂O)", "note": "Binding first. The cluster's form has OH(Al) and OH(Al)(Al) in place of the named form's O(Al)(Al) and OH₂(Al), since none was found that is clearly lower by ωB97M-V.", "ωB97M-V": 42.0, "PBE0-D3(BJ)": 43.3, "r²SCAN-D4": 38.4, "LC-ωPBE-D3(BJ)": 43.7, "ωB97M-V in C-PCM": 42.6}, {"member": "Ga(OH)₂(H₂O)–OGa(OH)₂(H₂O)", "note": "Binding first. The cluster's form has OH(Ga) and OH(Ga)(Ga) in place of the named form's O(Ga)(Ga) and OH₂(Ga), since none was found that is clearly lower by ωB97M-V.", "ωB97M-V": 35.3, "PBE0-D3(BJ)": 45.5, "r²SCAN-D4": 35.2, "LC-ωPBE-D3(BJ)": 40.5, "ωB97M-V in C-PCM": 36.0}, {"member": "In(OH)₂(H₂O)–OIn(OH)₂(H₂O)", "note": "Binding first. The cluster's form has OH(In) and OH(In)(In) in place of the named form's O(In)(In) and OH₂(In), since none was found that is clearly lower by ωB97M-V.", "ωB97M-V": 37.4, "PBE0-D3(BJ)": 33.2, "r²SCAN-D4": 32.9, "LC-ωPBE-D3(BJ)": 37.4, "ωB97M-V in C-PCM": 42.5}], "agreement": {"margin": 4.0, "all methods": {"on_each_member's_sign": {"agree": 3, "disagree": 0}, "on_each_pair's_order": {"agree": 0, "disagree": 1, "too_close_to_tell": 2}}, "PBE0-D3(BJ) against ωB97M-V": {"on_each_member's_sign": {"agree": 3, "disagree": 0}, "on_each_pair's_order": {"agree": 1, "disagree": 0, "too_close_to_tell": 2}, "mean_difference": 2.43, "mean_absolute_difference_as_percent_of_the_mean_size": 13.7, "mean_absolute_difference_in_changes_between_members_as_percent_of_their_mean_size": 214.9}, "r²SCAN-D4 against ωB97M-V": {"on_each_member's_sign": {"agree": 3, "disagree": 0}, "on_each_pair's_order": {"agree": 1, "disagree": 0, "too_close_to_tell": 2}, "mean_difference": -2.73, "mean_absolute_difference_as_percent_of_the_mean_size": 7.1, "mean_absolute_difference_in_changes_between_members_as_percent_of_their_mean_size": 65.7}, "LC-ωPBE-D3(BJ) against ωB97M-V": {"on_each_member's_sign": {"agree": 3, "disagree": 0}, "on_each_pair's_order": {"agree": 1, "disagree": 0, "too_close_to_tell": 2}, "mean_difference": 2.3, "mean_absolute_difference_as_percent_of_the_mean_size": 6.0, "mean_absolute_difference_in_changes_between_members_as_percent_of_their_mean_size": 77.6}, "ωB97M-V in C-PCM against ωB97M-V": {"on_each_member's_sign": {"agree": 3, "disagree": 0}, "on_each_pair's_order": {"agree": 1, "disagree": 0, "too_close_to_tell": 2}, "mean_difference": 2.13, "mean_absolute_difference_as_percent_of_the_mean_size": 5.6, "mean_absolute_difference_in_changes_between_members_as_percent_of_their_mean_size": 67.2}}}, {"quantity": "the path's highest free energy above the separate reactants at 25 °C, in kJ/mol", "methods_and_checks": ["Each cluster is a free molecule, whose name gives the bond that breaks after a dash, or as atoms 1 and 2 of its SMILES, and one step's rate isn't a film's etch rate. The functionals' values are def2-TZVPD single points by PySCF 2.15.1, in SMD water unless another continuum is named, on B3LYP-D4's structures, which a learned potential proposed, and with B3LYP-D4's vibrations. Any CCSD(T) is Psi4 1.11's DLPNO, with MP2's correction to the basis limit and ωB97M-V's solvation. The separate reactants are the cluster alone, and the etchant with its waters, each at 1 mol/L but for water, which is pure. Every method's barrier is along the path whose top is the lowest found by ωB97M-V, though it may start from a minimum beside that path, and every method's highest free energy is on that same path, which needn't be the lowest by the other methods. These calculations missed their check against measurements. ωB97M-V's barriers are 13 kJ/mol (17%) off on average for molecules in water, and order 49 of 53 clearly different pairs rightly, but its differences are about as far off as the measured ones are large. Against films' etch rates it's 27 kJ/mol (30%) off for Si, Ge and their compounds, and 44 (54%) too low for metals' oxides. It orders only 24 of 35 clear pairs of films rightly, and wrongly makes nitride faster than silica in dilute HF, and Ge slower than Si in H₂O₂.", "A metal starts with at most four neighbours here, fewer than it has in many solids, and so may react far more easily than its film. Its levels include its uptake of water, which is taken to be fast, so they aren't like for like with a nonmetal's. It can take up only the case's own few waters, which it shares with any second metal, so it may still have too few."], "members": [{"member": "Al(OH)₂(H₂O)–OAl(OH)₂(H₂O)", "ωB97M-V": -4.3, "PBE0-D3(BJ)": -5.5, "r²SCAN-D4": -12.9, "LC-ωPBE-D3(BJ)": 3.8, "ωB97M-V in C-PCM": -23.7}, {"member": "Ga(OH)₂(H₂O)–OGa(OH)₂(H₂O)", "ωB97M-V": -4.9, "PBE0-D3(BJ)": 3.8, "r²SCAN-D4": -12.1, "LC-ωPBE-D3(BJ)": 6.5, "ωB97M-V in C-PCM": -24.7}, {"member": "In(OH)₂(H₂O)–OIn(OH)₂(H₂O)", "ωB97M-V": -29.6, "PBE0-D3(BJ)": -18.5, "r²SCAN-D4": -46.2, "LC-ωPBE-D3(BJ)": -18.4, "ωB97M-V in C-PCM": -60.2}], "agreement": {"margin": 4.0, "all methods": {"on_each_member's_sign": {"agree": 1, "disagree": 1, "too_close_to_tell": 1}, "on_each_pair's_order": {"agree": 2, "disagree": 0, "too_close_to_tell": 1}}, "PBE0-D3(BJ) against ωB97M-V": {"on_each_member's_sign": {"agree": 2, "disagree": 0, "too_close_to_tell": 1}, "on_each_pair's_order": {"agree": 2, "disagree": 0, "too_close_to_tell": 1}, "mean_difference": 6.2, "mean_absolute_difference_as_percent_of_the_mean_size": 54.1, "mean_absolute_difference_in_changes_between_members_as_percent_of_their_mean_size": 48.6}, "r²SCAN-D4 against ωB97M-V": {"on_each_member's_sign": {"agree": 3, "disagree": 0}, "on_each_pair's_order": {"agree": 2, "disagree": 0, "too_close_to_tell": 1}, "mean_difference": -10.8, "mean_absolute_difference_as_percent_of_the_mean_size": 83.5, "mean_absolute_difference_in_changes_between_members_as_percent_of_their_mean_size": 37.2}, "LC-ωPBE-D3(BJ) against ωB97M-V": {"on_each_member's_sign": {"agree": 1, "disagree": 1, "too_close_to_tell": 1}, "on_each_pair's_order": {"agree": 2, "disagree": 0, "too_close_to_tell": 1}, "mean_difference": 10.2, "mean_absolute_difference_as_percent_of_the_mean_size": 79.1, "mean_absolute_difference_in_changes_between_members_as_percent_of_their_mean_size": 13.0}, "ωB97M-V in C-PCM against ωB97M-V": {"on_each_member's_sign": {"agree": 3, "disagree": 0}, "on_each_pair's_order": {"agree": 2, "disagree": 0, "too_close_to_tell": 1}, "mean_difference": -23.3, "mean_absolute_difference_as_percent_of_the_mean_size": 179.9, "mean_absolute_difference_in_changes_between_members_as_percent_of_their_mean_size": 44.3}}}]}